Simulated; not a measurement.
{"formula": "AgGa(SeO3)2", "space_group": "Pnma", "property": "orbital make-up of the electronic states", "method": {"name": "r²SCAN, with Löwdin's projections of the states", "program": "our DFT code", "known_error": "In our tests on 61 crystals, our DFT code and VASP agreed within 0.05 eV on a centre and 1 point on a share nine times in ten, but another choice of orbitals often changes a share by 10 to 60% of itself, and typically moves a centre by 0.1 eV, or by 0.3 for an early metal's d and 0.7 for a metal's p."}, "notes": ["Our DFT code projects the states on free atoms' orbitals, made orthogonal by Löwdin's method, and our own script averages over energy, so counts and shares are approximate.", "A shell's centre is the mean energy of the middle 80% of its filled states, over all its element's atoms, and its marks are the means around their 10% and 90% points. Its count includes its share of the bonds, so a formally empty shell has one too.", "What a shell has below the lowest energy that is counted, as in the 2s bands of N, O and F, is left out, so its count can be short.", "Energies are from the valence-band top, and states are counted down to −12 eV, or −17 for Ga 4s. A shell may have gaps between its marks, so its centre is a mean and needn't be a level. Weight in a distant band can pull a mark far out, and the centre too.", "The shares of the highest filled and the lowest empty state are means over any states that are degenerate with them. Those within 0.3 eV can differ, since a flatter band nearby can outweigh that state.", "The rest of the states lies in shells that aren't named, such as most elements' outer s, or in no orbital, as between the atoms. Most metals' empty p shells aren't projected on, so their neighbours' counts and shares take in part of that weight.", "These states are calculated without spin–orbit coupling, which would split Se 4p.", "The remaining notes are on the crystal's structure and ground state.", "r²SCAN puts Cu's and Ag's filled d levels too high, so such a compound's gap is typically 0.8 to 1.5 eV too narrow, and can close."], "structure": {"cell": {"a": 12.617, "b": 5.34, "c": 7.813}, "sites": [["Ag", "4c", 0.1227, 0.25, 0.0169], ["Ga", "4c", 0.3972, 0.25, 0.1991], ["Se", "4c", 0.2051, 0.25, 0.4846], ["Se", "4c", 0.436, 0.25, 0.7882], ["O", "4c", 0.3361, 0.25, 0.43], ["O", "4c", 0.481, 0.25, 0.9923], ["O", "8d", 0.0059, 0.0078, 0.8001], ["O", "8d", 0.2106, -0.0001, 0.6215]], "relaxed_in": "r²SCAN", "starting_structure": "a guess, made by putting other elements into another crystal's structure, and relaxing or resizing it with learned potentials"}, "values": {"filled_shells": {"Ag 4d": {"electrons_per_atom": 9.9, "centre_eV": -0.89, "lower_mark_eV": -2.5, "upper_mark_eV": -0.2}, "Ga 4s": {"electrons_per_atom": 0.5, "centre_eV": -7.39, "lower_mark_eV": -11.6, "upper_mark_eV": -3.7}, "Ga 4p": {"electrons_per_atom": 0.8, "centre_eV": -5.24, "lower_mark_eV": -9.1, "upper_mark_eV": -2.1}, "Se 4p": {"electrons_per_atom": 2.1, "centre_eV": -5.3, "lower_mark_eV": -7.4, "upper_mark_eV": -1.6}, "O 2p": {"electrons_per_atom": 4.9, "centre_eV": -3.23, "lower_mark_eV": -6.9, "upper_mark_eV": -0.8}}, "shares_within_0.3_eV_of_the_valence_band_top_percent": {"Ag 4d": 61, "O 2p": 35, "Se 4p": 1, "the rest": 2}, "shares_within_0.3_eV_of_the_conduction_band_bottom_percent": {"Se 4p": 40, "O 2p": 18, "Ga 4s": 14, "Ga 4p": 2, "the rest": 26}, "shares_of_the_highest_filled_state_percent": {"Ag 4d": 62, "O 2p": 36, "the rest": 1}, "shares_of_the_lowest_empty_state_percent": {"Se 4p": 36, "Ga 4s": 24, "O 2p": 10, "Ga 4p": 2, "the rest": 28}}, "ground_state": {"method": "r²SCAN", "program": "our DFT code", "energy_above_hull_meV_per_atom": 0, "magnetic_order": "none"}, "run_times": {"this_property": ["Our DFT code, r²SCAN single point with density of states (40 atoms, 60 k-points, 385-point k-mesh for the density of states): 86 s on 16 vCPUs (AMD EPYC)."]}}